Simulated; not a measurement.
{"material": "R-3m BaGeF₆(11-20) on C2/m Sc₂Si₂O₇(010)", "family": "junctions of semiconductors and insulators", "design": {"substrate": "Sc2Si2O7", "film": "BaGeF6", "fit": 1}, "method": "One abrupt interface between two stoichiometric slabs in vacuum, at 0 K, with the film strained to the substrate. Indices are on the axes of each space group's standard setting. Each crystal was relaxed beforehand in r²SCAN+rVV10 in VASP. The learned potential PET-MAD ranked its faces and endings, and with D3 chose the arrangement, and but for magnetic metals and some other magnets set the film's thinning and inner displacements and each slab's far face, which DFT holds as they are. r²SCAN+rVV10 in our DFT code (PAW, 480 eV, dipole correction) relaxed up to 6 Å on each side of the interface, and the same atoms of each slab alone, for up to three pairs of endings. The values are those of the pair with the highest work of separation less the cost of its two cuts, which is the potential's less what the bare slabs gain in DFT. Band edges are those of the unstrained bulk crystals in HSE06, plus any spin–orbit shift from r²SCAN in VASP, lined up by the atoms' potentials in each slab's middle, and followed to the interface along any field there.", "check_against_measurements": {"summary": "The valence offsets were compared with published measurements on 103 pairs, whatever face was measured, and the conduction offsets on 40, many of them derived from measured gaps. They were 0.91 and 0.93 eV off (root mean square). Half of the valence offsets were within 0.38 eV, but 19 missed by over 1 eV, and the worst by 3.9 eV. Sorted afterwards, those with a face that is said to be made neutral by a partly filled plane, or with a warning of a field, did no better than predicting no change, and those with a gap of over 6 eV were about 1.2 eV off. The work and the dipole are unchecked. About a fifth of the library was added after this comparison: most of its magnets, ordered alloys and semimetals, every crystal of over 24 atoms, and those with Pr, Nd or a noble gas.", "properties": {"valence offset": {"bar": "missed, with a mean error in a change of 0.92 eV, against a bar of 0.35 and 1.76 for predicting no change", "least_change_taken_as_resolved": "0.95 eV"}, "conduction offset": {"bar": "missed, with a mean error in a change of 0.70 eV, against a bar of 0.35 and 1.42 for predicting no change", "least_change_taken_as_resolved": "0.95 eV"}}}, "warnings": ["Nothing tests how far the two crystals would react in time, or whether this interface could be grown. Other faces, endings or oxygen contents can give very different values."], "caution": "Some of these results are doubtful; see the notes after them.", "substrate": {"formula": "Sc2Si2O7", "space_group": "C2/m", "lattice_lengths_A": [6.513, 8.496, 4.681], "face": "(010)", "cells_in_the_ending": 1, "outer_planes_before_relaxing": "ScO₂, Si₂O₃ at 1.6 Å, ScO₂ at 3.1 Å", "on_the_relaxed_bare_face": "each element's outermost atom lies at a depth of 0.0 Å for O, 0.1 Å for Sc and 1.3 Å for Si", "hse06_gap_eV": 6.39, "r2scan_rvv10_gap_without_spin_orbit_coupling_eV": 4.94, "spin_orbit_coupling_included": false, "bare_ionisation_energy_eV": 7.29, "bare_electron_affinity_eV": 0.9}, "film": {"formula": "BaGeF6", "space_group": "R-3m", "lattice_lengths_A": [7.271, 7.271, 7.058], "face": "(11-20)", "cells_in_the_ending": 1, "outer_planes_before_relaxing": "F₂, BaGeF₂ at 1.3 Å, F₂ at 2.5 Å", "on_the_relaxed_bare_face": "each element's outermost atom lies at a depth of 0.0 Å for F, 1.2 Å for Ge and 1.4 Å for Ba", "note": "The lattice lengths are the unstrained crystal's, and the bare levels the strained film's.", "hse06_gap_eV": 8.56, "r2scan_rvv10_gap_without_spin_orbit_coupling_eV": 7.0, "spin_orbit_coupling_included": true, "bare_ionisation_energy_eV": 10.65, "bare_electron_affinity_eV": 2.1}, "fit": "1 cell of BaGeF₆(11-20) on 1 of Sc₂Si₂O₇(010), with [1-10-1] along [001], in 29.7 Å² and 95 atoms; the film is strained by +3.3% and −2.9% in the plane and +0.3% along its normal", "values": {"valence_offset_eV": -3.03, "conduction_offset_eV": -0.86, "work_of_separation_J_per_m2": 0.88, "shortest_distance_across_A": 2.22, "interface_dipole_eV": 0.33, "alignment": "staggered (type II), with the lower conduction edge in BaGeF₆ and the higher valence edge in Sc₂Si₂O₇"}, "standard_errors": {}, "definitions": {"valence_offset_eV": "The film's valence edge less the substrate's.", "conduction_offset_eV": "The film's conduction edge less the substrate's.", "work_of_separation_J_per_m2": "The energy to part the interface into two relaxed slabs, with the film still strained.", "shortest_distance_across_A": "The shortest distance between an atom of the substrate and one of the film.", "interface_dipole_eV": "How far joining raises the film's levels against the substrate's, from where a common vacuum level puts them."}, "search": ["the learned potential PET-MAD, with D3's dispersion, relaxed 32 placings, and has a work of separation of 0.97 J/m² for this one", "Sc₂Si₂O₇ ends, before relaxing and in one cell of its face, in ScO₂, Si₂O₃ at 1.6 Å, ScO₂ at 3.1 Å", "BaGeF₆ ends, before relaxing and in one cell of its face, in F₂, BaGeF₂ at 1.3 Å, F₂ at 2.5 Å"], "other_endings": [], "bonding": "shortest distance across 2.22 Å (F–Sc, the film's atom first); contacts within 1.17 times their covalent radii and 0.7 Å of both atoms' shortest: F–Sc 6.7 per nm² at 2.22 Å", "structure": {"cell_A": [[4.681, 0.0, 0.0], [-1.433, 6.353, 0.0], [0.0, 0.0, 51.84]], "symbols": "Sc O O Si Si O O O O O Sc Sc O O Si Si O O O O O Sc Sc O O Si Si O O O O O Sc Sc O O Si Si O O O O O Sc Sc O O Si Si O O O O O Sc F F Ba Ge F F F F F F Ba Ge F F F F F F Ba Ge F F F F F F Ba Ge F F F F F F Ba Ge F F F F", "substrate_atoms": 55, "positions_from_the_learned_potential_A": [[3.96, 3.18, 6.59], [0.71, 1.76, 6.51], [2.53, 4.6, 6.51], [1.69, 4.95, 7.84], [1.56, 1.4, 7.84], [0.91, 6.35, 7.7], [0.4, 3.93, 8.04], [2.84, 2.42, 8.04], [2.59, 4.91, 9.21], [0.65, 1.44, 9.21], [3.96, 3.18, 9.62], [4.68, 0.0, 10.55], [-0.07, 4.68, 10.86], [3.31, 1.67, 10.86], [2.37, 1.75, 12.19], [0.87, 4.6, 12.19], [1.62, 3.18, 12.19], [1.16, 0.67, 12.19], [2.09, 5.68, 12.19], [3.3, 1.67, 13.53], [-0.05, 4.68, 13.53], [-1.43, 6.35, 13.81], [-0.72, 3.18, 14.82], [0.66, 1.5, 15.1], [2.59, 4.85, 15.1], [1.66, 4.93, 16.44], [1.59, 1.42, 16.44], [2.34, -0.0, 16.44], [0.44, 3.85, 16.44], [2.81, 2.5, 16.44], [2.59, 4.85, 17.78], [0.66, 1.5, 17.78], [-0.72, 3.18, 18.06], [-1.43, 6.35, 19.07], [-0.05, 4.68, 19.35], [3.3, 1.67, 19.35], [2.37, 1.75, 20.69], [0.87, 4.6, 20.69], [1.62, 3.18, 20.69], [1.16, 0.67, 20.69], [2.09, 5.68, 20.69], [3.32, 1.68, 22.01], [-0.07, 4.68, 22.0], [0.0, 0.0, 22.34], [3.96, 3.18, 23.29], [0.66, 1.45, 23.65], [2.59, 4.91, 23.64], [1.69, 4.95, 25.02], [1.55, 1.4, 25.03], [2.34, 0.0, 25.16], [0.42, 3.92, 24.85], [2.83, 2.44, 24.86], [2.57, 4.68, 26.34], [0.68, 1.68, 26.35], [-0.72, 3.19, 26.34], [0.48, 3.95, 45.33], [2.96, 2.48, 45.33], [2.44, 0.04, 43.97], [-0.62, 3.22, 44.15], [0.23, 1.59, 44.12], [3.21, 4.84, 44.12], [2.98, 2.58, 42.83], [0.47, 3.86, 42.84], [1.22, 0.66, 41.63], [2.22, 5.77, 41.63], [1.72, 3.22, 40.44], [0.1, 0.04, 40.37], [-0.57, 4.76, 40.38], [4.01, 1.68, 40.38], [2.21, 5.78, 39.13], [1.23, 0.66, 39.13], [0.51, 3.83, 38.0], [2.93, 2.6, 38.0], [2.44, 0.04, 36.74], [-0.62, 3.22, 36.74], [0.15, 1.57, 36.74], [3.29, 4.87, 36.74], [2.93, 2.6, 35.48], [0.51, 3.83, 35.48], [1.23, 0.66, 34.35], [2.21, 5.78, 34.35], [1.72, 3.22, 33.18], [0.09, 0.05, 33.1], [-0.59, 4.75, 33.08], [4.03, 1.69, 33.1], [2.2, 5.81, 31.83], [1.22, 0.65, 31.83], [0.54, 3.89, 30.7], [2.94, 2.54, 30.74], [2.45, 0.04, 29.37], [-0.62, 3.22, 29.54], [0.22, 1.62, 29.48], [3.21, 4.82, 29.51], [2.98, 2.52, 28.23], [0.37, 3.91, 28.18]], "relaxed_positions_A": [[3.96, 3.18, 6.59], [0.71, 1.76, 6.51], [2.53, 4.6, 6.51], [1.69, 4.95, 7.84], [1.56, 1.4, 7.84], [0.91, 6.35, 7.7], [0.4, 3.93, 8.04], [2.84, 2.42, 8.04], [2.59, 4.91, 9.21], [0.65, 1.44, 9.21], [3.96, 3.18, 9.62], [4.68, 0.0, 10.55], [-0.07, 4.68, 10.86], [3.31, 1.67, 10.86], [2.37, 1.75, 12.19], [0.87, 4.6, 12.19], [1.62, 3.18, 12.19], [1.16, 0.67, 12.19], [2.09, 5.68, 12.19], [3.3, 1.67, 13.53], [-0.05, 4.68, 13.53], [-1.43, 6.35, 13.81], [-0.72, 3.18, 14.82], [0.66, 1.5, 15.1], [2.59, 4.85, 15.1], [1.66, 4.93, 16.44], [1.59, 1.42, 16.44], [2.34, 0.0, 16.44], [0.44, 3.85, 16.44], [2.81, 2.5, 16.44], [2.59, 4.85, 17.78], [0.66, 1.5, 17.78], [-0.72, 3.18, 18.06], [-1.43, 6.35, 19.07], [-0.05, 4.68, 19.35], [3.3, 1.67, 19.35], [2.37, 1.75, 20.69], [0.87, 4.6, 20.69], [1.62, 3.18, 20.69], [1.16, 0.67, 20.69], [2.09, 5.68, 20.69], [3.31, 1.68, 22.02], [-0.06, 4.68, 22.02], [0.0, 0.0, 22.32], [3.97, 3.18, 23.27], [0.65, 1.44, 23.66], [2.6, 4.92, 23.66], [1.71, 4.96, 25.03], [1.54, 1.4, 25.03], [2.34, 0.01, 25.2], [0.44, 3.92, 24.86], [2.81, 2.45, 24.86], [2.57, 4.7, 26.38], [0.67, 1.66, 26.37], [-0.72, 3.18, 26.32], [0.45, 3.92, 45.21], [2.94, 2.45, 45.21], [2.42, 0.01, 43.85], [-0.64, 3.18, 44.03], [0.21, 1.55, 44.0], [3.19, 4.81, 44.0], [2.96, 2.54, 42.71], [0.45, 3.83, 42.72], [1.2, 0.63, 41.51], [2.2, 5.74, 41.51], [1.7, 3.18, 40.32], [0.07, 0.01, 40.25], [-0.59, 4.72, 40.26], [3.99, 1.64, 40.26], [2.19, 5.75, 39.01], [1.21, 0.62, 39.01], [0.49, 3.8, 37.88], [2.9, 2.57, 37.88], [2.41, 0.01, 36.62], [-0.64, 3.18, 36.62], [0.12, 1.53, 36.62], [3.27, 4.83, 36.62], [2.9, 2.57, 35.36], [0.49, 3.8, 35.36], [1.21, 0.62, 34.23], [2.19, 5.75, 34.23], [1.69, 3.19, 33.03], [0.07, 0.01, 32.96], [-0.61, 4.72, 32.97], [4.0, 1.66, 32.99], [2.16, 5.78, 31.73], [1.21, 0.6, 31.72], [0.52, 3.85, 30.64], [2.9, 2.5, 30.67], [2.42, -0.01, 29.07], [-0.65, 3.17, 29.49], [0.18, 1.57, 29.41], [3.19, 4.78, 29.43], [2.95, 2.5, 28.17], [0.37, 3.86, 28.14]], "largest_force_eV_per_A": 0.132}, "notes_on_the_results": {"warnings": ["The slab of BaGeF₆ carries a field, by which its levels are put 0.13 eV higher at the interface than in its middle. The values are less sure for that."]}, "run_times": ["structure search with the learned potential PET-MAD and D3 (95 atoms): 197 s on 16 vCPUs (Intel Xeon).", "r²SCAN+rVV10 potentials and edges of a bulk crystal in our DFT code, 2 runs (8 to 11 atoms): 5 s each on 16 vCPUs (AMD EPYC).", "HSE06 band edges of a bulk crystal in our DFT code, 2 runs (8 to 11 atoms): 7 to 10 s each on 16 vCPUs (AMD EPYC, Intel Xeon).", "r²SCAN+rVV10 relaxation of a slab in our DFT code, 3 runs (40 to 95 atoms): 23 to 585 s each on 16 vCPUs (AMD EPYC).", "r²SCAN+rVV10 single point of a slab in our DFT code, 3 runs (40 to 95 atoms): 38 to 75 s each on 16 vCPUs (AMD EPYC, Intel Xeon)."]}